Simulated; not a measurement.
{"series": "Thermal ALD on Ni(111) with NH3", "what_changes": "the metal's precursor", "about": "These values are gathered from the members' own records, and the series may have further members that aren't given here. A pair of members is compared in the methods that have both. The methods disagree on it if two put it in opposite orders, each by more than any stated margin, and it's otherwise too close to tell if one is within that margin. Signs are counted likewise. A percentage is null where the mean size is within the margin. Agreement between methods doesn't show that they're right.", "quantities": [{"quantity": "the lowest temperature at which the film grows, limited or not, in K", "methods_and_checks": ["Our own mean-field simulations of thermal ALD on one face of the film, every 25 °C from 50 to 650 °C, with rate constants from plane-wave DFT: rev-vdW-DF2's structures and vibrations, and each functional's single points. Doses are 10 Pa of the precursor for 2 s and 100 Pa of each co-reactant for 10 s. optB88-vdW is close kin to rev-vdW-DF2, and RPBE has no dispersion, which can give a molecule a false barrier to landing. The model has only the film's own surface and buries free carbon only where a quantity says so, so it can miss the decomposition that ends a real window. It assumes that by-products never return, so that an uphill cycle can run, that a dose of Si or B limits itself, and that just one layer of a compound film can react in a cycle, and mixes freely. It also assumes that H and a co-reactant's own species don't crowd the precursor's, though in DFT's layers they do. Many windows rest on that, so a note gives rev-vdW-DF2's value with shared crowding where it differs. Each cycle has its own list of steps, whose choice can change a carbon-bearing precursor's growth hundreds of times, and decide whether there is any. A full layer can jam, since a step's products need their whole size in it, which can give a false lack of growth. Growth can be very sensitive to those sizes: making one residue 7% smaller cut one cycle's a hundredfold, and giving fragments that differ only in H their own sizes, in place of one, moved some onsets by over 200 K, in several functionals alike. Growth counts as the film's where it's near its composition, the precursor doesn't go on depositing with its residues, and no one foreign solid stays favoured, with over one atom a nm² of its foreign elements on the face, through all the doses (in unlimited growth, the precursor's) of the last cycle, or of most of the last ones where they swing. One usually is after some dose, so a real film may be impure. Growth doesn't count as self-limited where a longer dose of the precursor, or of a co-reactant with Al or Zn, was found to raise the deposit steeply, to several layers. All four functionals put every checked deposition from a halide, a carbonyl or RuO4 too far uphill, by about half of its enthalpy's mean size, so a lack of growth, or etching, may be false even where they agree. This model missed our pass mark against published processes (70% of each outcome right, and temperatures within 50 K, better than guessing their median and 75% in order). So did an earlier version, whose cases guided its changes. It ran at its own doses, on flat faces, and is fitted to no case, but wasn't built blind to any. Growth counted, self-limited or not, at any temperature that the paper tried, unless one foreign solid stayed favoured. The figures are rev-vdW-DF2's. Its new cases are too few for a pass. Of 6 processes that grew the metal, it grew it in 3, but all of those are just old cases with one more dose. In 6 that grew an oxide or a nitride, it grew no metal, but nothing else either. For 7 precursors, its temperatures of decomposition were a mean 219 K from the published ones (42% of the absolute temperature; +162 K with its sign), or 120 K (23%; +40 K) if their carbon can become graphite, against 85 K for guessing their median. Many of the published ones are only upper bounds, and one is disputed. On the old cases, which are no test of the changes, it grew the metal in 19 of the 24 that did (RPBE in 4, and rev-vdW-DF2 in 2 if every adsorbate crowds every other), and wrongly in 3 of the 11 that didn't. It was off by 78 K (16%; +58 K) in 18 lowest reported temperatures of growth, against 47 K for guessing, and by 267 K (50%; +255 K) in 8 of decomposition, or 126 K (24%; +37 K) with graphite, against 86 K. Temperatures outside 50 to 650 °C count as those ends, and without graphite 9 of the 15 precursors didn't decompose below 650 °C. Most of the processes that grew the metal burn the ligands of Ru, Rh or Ir, and none confirms the model's growth from a chloride, or of a silicide or an aluminide. The model also missed our pass mark on published processes for Co, Cu, Ni, Pt, W and four nitrides, with no silicide or aluminide among them. They were listed beforehand, but the model was then changed after runs on closely related cycles, and a few weren't calculated. In rev-vdW-DF2 it grew the metal in 13 of 15 that did (7 if every adsorbate crowds every other, and 4 in RPBE), though two of those were only a Cu precursor's own decomposition. The count stayed at 13 until more of nitrogen's steps were added, which made it 14, but that came after these results had been seen, so the gain is no test. It grew the metal in just 2 of 12 more that had been set aside as poorer tests. It grew a conducting nitride in 2 of 10 that did, and only from 450 °C. Of 28 that gave an oxide, another nitride or nothing, it wrongly grew the conductor in 11 (4 with that crowding), and nothing in 14. With O₂ or O₃ as the only co-reactant, all 12 processes of Co, Cu, Ni and W really gave oxides, but it gave the metal in 7. It was off by a mean 122 K (23% of the absolute temperature; +89 K with its sign) in 11 lowest reported temperatures of growth, most of all on the nitrides, against 79 K for guessing their median. In 11 temperatures of decomposition, many only bounds and none on Cu or Ni, it was off by 264 K (51%; +264 K), or 135 K (26%; +84 K) with graphite, against 66 K. Those figures count as 650 °C the 2 that didn't grow below that, and the 7 that didn't decompose (1 with graphite)."], "members": [{"member": "Ni(CH2CHCH2)2", "note": "None up to 923 K in rev-vdW-DF2, optB88-vdW and RPBE. The cycles already deposit from 498 K in rev-vdW-DF2 (solid C), 548 K in r²SCAN+rVV10 (solid C) and 473 K in optB88-vdW (solid C), and only the favouring of that solid keeps this from counting. How much of it would form wasn't calculated. The precursor's carbon has no sink in the model's main runs, so any that stays shuts the face, and limits the growth by assumption. A lack of deposition by the precursor alone, or a window's upper end, is therefore no sign that it's stable. In the other limit, if its carbon can also become graphite with no barrier, which may be too easy, the precursor alone first goes on depositing at 150 °C in rev-vdW-DF2. Only bare C atoms and chains become graphite, so any other fragments can jam the face, and delay that by over 100 K. Near or below the simulated amounts of N*, DFT's layers rebuild the face or react, so their saturation is unsure, and a real face may go on reacting.", "r²SCAN+rVV10": 598.0}, {"member": "Ni(CH2CHCH2)Cp", "note": "None up to 923 K in RPBE. With shared crowding, 848 K. The cycles already deposit from 573 K in rev-vdW-DF2 (solid C), 623 K in r²SCAN+rVV10 (solid C) and 573 K in optB88-vdW (solid C), and only the favouring of that solid keeps this from counting. How much of it would form wasn't calculated. At 375 °C rev-vdW-DF2 favours solid C after Ni(CH2CHCH2)Cp, by 1.03 eV an atom; and Ni3N (which is unstable to its elements at 300 °C, and so stands for an impure film) after NH3, by 0.04 eV an atom. The model keeps such atoms on top, for another dose to remove, so a real film may be less pure, or that solid. The precursor's carbon has no sink in the model's main runs, so any that stays shuts the face, and limits the growth by assumption. A lack of deposition by the precursor alone, or a window's upper end, is therefore no sign that it's stable. In the other limit, if its carbon can also become graphite with no barrier, which may be too easy, the precursor alone first goes on depositing at 300 °C in rev-vdW-DF2. Only bare C atoms and chains become graphite, so any other fragments can jam the face, and delay that by over 100 K. Near or below the simulated amounts of N*, DFT's layers rebuild the face or react, so their saturation is unsure, and a real face may go on reacting.", "rev-vdW-DF2": 598.0, "r²SCAN+rVV10": 648.0, "optB88-vdW": 598.0}, {"member": "Ni(CO)4", "note": "Perhaps lower in RPBE. The cycles already deposit from 348 K in r²SCAN+rVV10 (solid Ni3N), and only the favouring of that solid keeps this from counting. How much of it would form wasn't calculated. With no Hubbard U, rev-vdW-DF2 forms NiO from its elements with a static energy of -1.50 eV, 40% less in size than r²SCAN+rVV10's -2.51, so it may miss an oxide. The precursor's carbon has no sink in the model's main runs, so any that stays shuts the face, and limits the growth by assumption. A lack of deposition by the precursor alone, or a window's upper end, is therefore no sign that it's stable. In the other limit, if its carbon can also become graphite with no barrier, which may be too easy, the precursor alone first goes on depositing at 75 °C in rev-vdW-DF2. Only bare C atoms and chains become graphite, so any other fragments can jam the face, and delay that by over 100 K. Near or below the simulated amounts of N*, DFT's layers rebuild the face or react, so their saturation is unsure, and a real face may go on reacting.", "rev-vdW-DF2": 348.0, "r²SCAN+rVV10": 523.0, "optB88-vdW": 348.0, "RPBE": 323.0}, {"member": "Ni(EtCp)2", "note": "None up to 923 K in RPBE. With shared crowding, none. The cycles already deposit from 623 K in r²SCAN+rVV10 (solid C) and 623 K in optB88-vdW (solid C), and only the favouring of that solid keeps this from counting. How much of it would form wasn't calculated. At 375 °C rev-vdW-DF2 favours solid C after Ni(EtCp)2, by 0.97 eV an atom; and Ni3N (which is unstable to its elements at 300 °C, and so stands for an impure film) after NH3, by 0.04 eV an atom. The model keeps such atoms on top, for another dose to remove, so a real film may be less pure, or that solid. The precursor's carbon has no sink in the model's main runs, so any that stays shuts the face, and limits the growth by assumption. A lack of deposition by the precursor alone, or a window's upper end, is therefore no sign that it's stable. In the other limit, if its carbon can also become graphite with no barrier, which may be too easy, the precursor alone first goes on depositing at 350 °C in rev-vdW-DF2. Only bare C atoms and chains become graphite, so any other fragments can jam the face, and delay that by over 100 K. Near or below the simulated amounts of N*, DFT's layers rebuild the face or react, so their saturation is unsure, and a real face may go on reacting.", "rev-vdW-DF2": 623.0, "r²SCAN+rVV10": 673.0, "optB88-vdW": 648.0}, {"member": "Ni(Me-amd)2", "note": "None up to 923 K in RPBE. The cycles already deposit from 548 K in rev-vdW-DF2 (solid C), 573 K in r²SCAN+rVV10 (solid C) and 548 K in optB88-vdW (solid C), and only the favouring of that solid keeps this from counting. How much of it would form wasn't calculated. At 375 °C rev-vdW-DF2 favours solid C after Ni(Me-amd)2, by 0.99 eV an atom; and Ni3N (which is unstable to its elements at 300 °C, and so stands for an impure film) after NH3, by 0.04 eV an atom. The model keeps such atoms on top, for another dose to remove, so a real film may be less pure, or that solid. The precursor's carbon has no sink in the model's main runs, so any that stays shuts the face, and limits the growth by assumption. A lack of deposition by the precursor alone, or a window's upper end, is therefore no sign that it's stable. In the other limit, if its carbon can also become graphite with no barrier, which may be too easy, the precursor alone first goes on depositing at 300 °C in rev-vdW-DF2. Only bare C atoms and chains become graphite, so any other fragments can jam the face, and delay that by over 100 K. Near or below the simulated amounts of N*, DFT's layers rebuild the face or react, so their saturation is unsure, and a real face may go on reacting.", "rev-vdW-DF2": 623.0, "r²SCAN+rVV10": 623.0, "optB88-vdW": 598.0}, {"member": "Ni(acac)2", "note": "None up to 923 K in RPBE. With shared crowding, 623 K. The cycles already deposit from 523 K in rev-vdW-DF2 (solid C), 548 K in r²SCAN+rVV10 (solid C) and 498 K in optB88-vdW (solid C), and only the favouring of that solid keeps this from counting. How much of it would form wasn't calculated. At 350 °C rev-vdW-DF2 favours solid C after Ni(acac)2, by 0.96 eV an atom; and Ni3N (which is unstable to its elements at 300 °C, and so stands for an impure film) after NH3, by 0.05 eV an atom. The model keeps such atoms on top, for another dose to remove, so a real film may be less pure, or that solid. With no Hubbard U, rev-vdW-DF2 forms NiO from its elements with a static energy of -1.50 eV, 40% less in size than r²SCAN+rVV10's -2.51, so it may miss an oxide. The precursor's carbon has no sink in the model's main runs, so any that stays shuts the face, and limits the growth by assumption. A lack of deposition by the precursor alone, or a window's upper end, is therefore no sign that it's stable. In the other limit, if its carbon can also become graphite with no barrier, which may be too easy, the precursor alone first goes on depositing at 225 °C in rev-vdW-DF2. Only bare C atoms and chains become graphite, so any other fragments can jam the face, and delay that by over 100 K. Near or below the simulated amounts of N*, DFT's layers rebuild the face or react, so their saturation is unsure, and a real face may go on reacting.", "rev-vdW-DF2": 573.0, "r²SCAN+rVV10": 598.0, "optB88-vdW": 573.0}, {"member": "Ni(dmap)2", "note": "None up to 923 K in RPBE. With shared crowding, none. The cycles already deposit from 398 K in rev-vdW-DF2 (solid C), 448 K in r²SCAN+rVV10 (solid C) and 373 K in optB88-vdW (solid C), and only the favouring of that solid keeps this from counting. How much of it would form wasn't calculated. At 325 °C rev-vdW-DF2 favours solid C after Ni(dmap)2, by 0.93 eV an atom; and Ni3N (which is unstable to its elements at 300 °C, and so stands for an impure film) after NH3, by 0.06 eV an atom. The model keeps such atoms on top, for another dose to remove, so a real film may be less pure, or that solid. With no Hubbard U, rev-vdW-DF2 forms NiO from its elements with a static energy of -1.50 eV, 40% less in size than r²SCAN+rVV10's -2.51, so it may miss an oxide. The precursor's carbon has no sink in the model's main runs, so any that stays shuts the face, and limits the growth by assumption. A lack of deposition by the precursor alone, or a window's upper end, is therefore no sign that it's stable. In the other limit, if its carbon can also become graphite with no barrier, which may be too easy, the precursor alone first goes on depositing at 150 °C in rev-vdW-DF2. Only bare C atoms and chains become graphite, so any other fragments can jam the face, and delay that by over 100 K. Growth counts as self-limited at 300 to 325 °C in rev-vdW-DF2, but may not be saturated, since at up to 100 K less the deposit rises steeply with a longer dose. Near or below the simulated amounts of N*, DFT's layers rebuild the face or react, so their saturation is unsure, and a real face may go on reacting.", "rev-vdW-DF2": 573.0, "r²SCAN+rVV10": 523.0, "optB88-vdW": 573.0}, {"member": "Ni(iPr-dad)2", "note": "None up to 923 K in RPBE. With shared crowding, 823 K. The cycles already deposit from 523 K in rev-vdW-DF2 (solid C), 498 K in r²SCAN+rVV10 (solid C) and 498 K in optB88-vdW (solid C), and only the favouring of that solid keeps this from counting. How much of it would form wasn't calculated. At 350 °C rev-vdW-DF2 favours solid C after Ni(iPr-dad)2, by 0.97 eV an atom; and Ni3N (which is unstable to its elements at 300 °C, and so stands for an impure film) after NH3, by 0.05 eV an atom. The model keeps such atoms on top, for another dose to remove, so a real film may be less pure, or that solid. The precursor's carbon has no sink in the model's main runs, so any that stays shuts the face, and limits the growth by assumption. A lack of deposition by the precursor alone, or a window's upper end, is therefore no sign that it's stable. In the other limit, if its carbon can also become graphite with no barrier, which may be too easy, the precursor alone first goes on depositing at 200 °C in rev-vdW-DF2. Only bare C atoms and chains become graphite, so any other fragments can jam the face, and delay that by over 100 K. At 225 °C in rev-vdW-DF2 the cycles don't settle, but swing, and their mean is given. Such swings need the model's uniform layer, and may not be real. Near or below the simulated amounts of N*, DFT's layers rebuild the face or react, so their saturation is unsure, and a real face may go on reacting.", "rev-vdW-DF2": 573.0, "r²SCAN+rVV10": 573.0, "optB88-vdW": 573.0}, {"member": "Ni(tmeda)Cl2", "note": "None up to 923 K in RPBE. With shared crowding, 723 K. The cycles already deposit from 548 K in rev-vdW-DF2 (solid Ni3N), 548 K in optB88-vdW (solid Ni3N) and 623 K in RPBE (solid C), and only the favouring of that solid keeps this from counting. How much of it would form wasn't calculated. At 350 °C rev-vdW-DF2 favours solid Ni3N (which is unstable to its elements at 300 °C, and so stands for an impure film) after NH3, by 0.05 eV an atom. The model keeps such atoms on top, for another dose to remove, so a real film may be less pure, or that solid. The precursor's carbon has no sink in the model's main runs, so any that stays shuts the face, and limits the growth by assumption. A lack of deposition by the precursor alone, or a window's upper end, is therefore no sign that it's stable. In the other limit, if its carbon can also become graphite with no barrier, which may be too easy, the precursor alone first goes on depositing at 500 °C in rev-vdW-DF2. Only bare C atoms and chains become graphite, so any other fragments can jam the face, and delay that by over 100 K. Each functional takes free Ni(tmeda)Cl2 at its own lowest spin, with 0 unpaired electrons in rev-vdW-DF2, but 2 in r²SCAN+rVV10 and 2 in RPBE. On the face they all began from rev-vdW-DF2's spin, so one that favours another may bind it too weakly, by up to several tenths of an eV. Near or below the simulated amounts of N*, DFT's layers rebuild the face or react, so their saturation is unsure, and a real face may go on reacting.", "rev-vdW-DF2": 573.0, "r²SCAN+rVV10": 648.0, "optB88-vdW": 598.0}, {"member": "NiCl2", "note": "With shared crowding, 598 K. The cycles already deposit from 523 K in rev-vdW-DF2 (solid Ni3N), 548 K in r²SCAN+rVV10 (solid NiCl2) and 523 K in optB88-vdW (solid Ni3N), and only the favouring of that solid keeps this from counting. How much of it would form wasn't calculated. At 325 °C rev-vdW-DF2 favours solid Ni3N (which is unstable to its elements at 300 °C, and so stands for an impure film) after NH3, by 0.06 eV an atom. The model keeps such atoms on top, for another dose to remove, so a real film may be less pure, or that solid. For this halide the functionals may err downhill. rev-vdW-DF2's enthalpy of NiCl2(g) → Ni(s) + Cl2(g) at 25 °C is 0.29 eV, 63% under CCSD(T)'s 0.78 (which uses the metal's measured sublimation), and optB88-vdW's is near it. So their growth, above all by the precursor alone, may be false or begin too cold. In rev-vdW-DF2 NiCl2's dose is over 10,000 times its vapour pressure at 50 to 275 °C, so it would probably just condense there. The model doesn't let it, so any growth there may be false. Near or below the simulated amounts of N*, DFT's layers rebuild the face or react, so their saturation is unsure, and a real face may go on reacting.", "rev-vdW-DF2": 573.0, "r²SCAN+rVV10": 573.0, "optB88-vdW": 598.0, "RPBE": 598.0}, {"member": "NiCp(NO)", "note": "None up to 923 K in RPBE. With shared crowding, none. The cycles already deposit from 623 K in r²SCAN+rVV10 (solid C), and only the favouring of that solid keeps this from counting. How much of it would form wasn't calculated. At 375 °C rev-vdW-DF2 favours solid C after NiCp(NO), by 1.14 eV an atom; and Ni3N (which is unstable to its elements at 300 °C, and so stands for an impure film) after NH3, by 0.04 eV an atom. The model keeps such atoms on top, for another dose to remove, so a real film may be less pure, or that solid. With no Hubbard U, rev-vdW-DF2 forms NiO from its elements with a static energy of -1.50 eV, 40% less in size than r²SCAN+rVV10's -2.51, so it may miss an oxide. The precursor's carbon has no sink in the model's main runs, so any that stays shuts the face, and limits the growth by assumption. A lack of deposition by the precursor alone, or a window's upper end, is therefore no sign that it's stable. In the other limit, if its carbon can also become graphite with no barrier, which may be too easy, the precursor alone first goes on depositing at 300 °C in rev-vdW-DF2. Only bare C atoms and chains become graphite, so any other fragments can jam the face, and delay that by over 100 K. Near or below the simulated amounts of N*, DFT's layers rebuild the face or react, so their saturation is unsure, and a real face may go on reacting.", "rev-vdW-DF2": 598.0, "r²SCAN+rVV10": 648.0, "optB88-vdW": 598.0}, {"member": "NiCp2", "note": "None up to 923 K in RPBE. With shared crowding, 873 K. The cycles already deposit from 573 K in rev-vdW-DF2 (solid C), 623 K in r²SCAN+rVV10 (solid C) and 573 K in optB88-vdW (solid C), and only the favouring of that solid keeps this from counting. How much of it would form wasn't calculated. At 375 °C rev-vdW-DF2 favours solid C after NiCp2, by 1.06 eV an atom; and Ni3N (which is unstable to its elements at 300 °C, and so stands for an impure film) after NH3, by 0.04 eV an atom. The model keeps such atoms on top, for another dose to remove, so a real film may be less pure, or that solid. The precursor's carbon has no sink in the model's main runs, so any that stays shuts the face, and limits the growth by assumption. A lack of deposition by the precursor alone, or a window's upper end, is therefore no sign that it's stable. In the other limit, if its carbon can also become graphite with no barrier, which may be too easy, the precursor alone first goes on depositing at 275 °C in rev-vdW-DF2. Only bare C atoms and chains become graphite, so any other fragments can jam the face, and delay that by over 100 K. Near or below the simulated amounts of N*, DFT's layers rebuild the face or react, so their saturation is unsure, and a real face may go on reacting.", "rev-vdW-DF2": 598.0, "r²SCAN+rVV10": 648.0, "optB88-vdW": 598.0}], "agreement": {"margin": 25.0, "all methods but RPBE": {"on_each_member's_sign": {"agree": 11, "disagree": 0}, "on_each_pair's_order": {"agree": 13, "disagree": 0, "too_close_to_tell": 42}}, "all methods": {"on_each_member's_sign": {"agree": 11, "disagree": 0}, "on_each_pair's_order": {"agree": 13, "disagree": 0, "too_close_to_tell": 42}}, "rev-vdW-DF2 against r²SCAN+rVV10": {"on_each_member's_sign": {"agree": 11, "disagree": 0}, "on_each_pair's_order": {"agree": 16, "disagree": 0, "too_close_to_tell": 39}, "mean_difference": -38.6, "mean_absolute_difference_as_percent_of_the_mean_size": 7.9, "mean_absolute_difference_in_changes_between_members_as_percent_of_their_mean_size": 101.5}, "optB88-vdW against r²SCAN+rVV10": {"on_each_member's_sign": {"agree": 11, "disagree": 0}, "on_each_pair's_order": {"agree": 14, "disagree": 0, "too_close_to_tell": 41}, "mean_difference": -34.1, "mean_absolute_difference_as_percent_of_the_mean_size": 7.9, "mean_absolute_difference_in_changes_between_members_as_percent_of_their_mean_size": 98.5}, "RPBE against r²SCAN+rVV10": {"on_each_member's_sign": {"agree": 2, "disagree": 0}, "on_each_pair's_order": {"agree": 1, "disagree": 0}, "mean_difference": -87.5, "mean_absolute_difference_as_percent_of_the_mean_size": 20.5, "mean_absolute_difference_in_changes_between_members_as_percent_of_their_mean_size": 450.0}}}, {"quantity": "the lowest temperature at which the precursor by itself goes on depositing its metal, or a carbide, nitride, oxide or phosphide of it, in K", "methods_and_checks": ["Our own mean-field simulations of thermal ALD on one face of the film, every 25 °C from 50 to 650 °C, with rate constants from plane-wave DFT: rev-vdW-DF2's structures and vibrations, and each functional's single points. Doses are 10 Pa of the precursor for 2 s and 100 Pa of each co-reactant for 10 s. optB88-vdW is close kin to rev-vdW-DF2, and RPBE has no dispersion, which can give a molecule a false barrier to landing. The model has only the film's own surface and buries free carbon only where a quantity says so, so it can miss the decomposition that ends a real window. It assumes that by-products never return, so that an uphill cycle can run, that a dose of Si or B limits itself, and that just one layer of a compound film can react in a cycle, and mixes freely. It also assumes that H and a co-reactant's own species don't crowd the precursor's, though in DFT's layers they do. Many windows rest on that, so a note gives rev-vdW-DF2's value with shared crowding where it differs. Each cycle has its own list of steps, whose choice can change a carbon-bearing precursor's growth hundreds of times, and decide whether there is any. A full layer can jam, since a step's products need their whole size in it, which can give a false lack of growth. Growth can be very sensitive to those sizes: making one residue 7% smaller cut one cycle's a hundredfold, and giving fragments that differ only in H their own sizes, in place of one, moved some onsets by over 200 K, in several functionals alike. Growth counts as the film's where it's near its composition, the precursor doesn't go on depositing with its residues, and no one foreign solid stays favoured, with over one atom a nm² of its foreign elements on the face, through all the doses (in unlimited growth, the precursor's) of the last cycle, or of most of the last ones where they swing. One usually is after some dose, so a real film may be impure. Growth doesn't count as self-limited where a longer dose of the precursor, or of a co-reactant with Al or Zn, was found to raise the deposit steeply, to several layers. All four functionals put every checked deposition from a halide, a carbonyl or RuO4 too far uphill, by about half of its enthalpy's mean size, so a lack of growth, or etching, may be false even where they agree. This model missed our pass mark against published processes (70% of each outcome right, and temperatures within 50 K, better than guessing their median and 75% in order). So did an earlier version, whose cases guided its changes. It ran at its own doses, on flat faces, and is fitted to no case, but wasn't built blind to any. Growth counted, self-limited or not, at any temperature that the paper tried, unless one foreign solid stayed favoured. The figures are rev-vdW-DF2's. Its new cases are too few for a pass. Of 6 processes that grew the metal, it grew it in 3, but all of those are just old cases with one more dose. In 6 that grew an oxide or a nitride, it grew no metal, but nothing else either. For 7 precursors, its temperatures of decomposition were a mean 219 K from the published ones (42% of the absolute temperature; +162 K with its sign), or 120 K (23%; +40 K) if their carbon can become graphite, against 85 K for guessing their median. Many of the published ones are only upper bounds, and one is disputed. On the old cases, which are no test of the changes, it grew the metal in 19 of the 24 that did (RPBE in 4, and rev-vdW-DF2 in 2 if every adsorbate crowds every other), and wrongly in 3 of the 11 that didn't. It was off by 78 K (16%; +58 K) in 18 lowest reported temperatures of growth, against 47 K for guessing, and by 267 K (50%; +255 K) in 8 of decomposition, or 126 K (24%; +37 K) with graphite, against 86 K. Temperatures outside 50 to 650 °C count as those ends, and without graphite 9 of the 15 precursors didn't decompose below 650 °C. Most of the processes that grew the metal burn the ligands of Ru, Rh or Ir, and none confirms the model's growth from a chloride, or of a silicide or an aluminide. The model also missed our pass mark on published processes for Co, Cu, Ni, Pt, W and four nitrides, with no silicide or aluminide among them. They were listed beforehand, but the model was then changed after runs on closely related cycles, and a few weren't calculated. In rev-vdW-DF2 it grew the metal in 13 of 15 that did (7 if every adsorbate crowds every other, and 4 in RPBE), though two of those were only a Cu precursor's own decomposition. The count stayed at 13 until more of nitrogen's steps were added, which made it 14, but that came after these results had been seen, so the gain is no test. It grew the metal in just 2 of 12 more that had been set aside as poorer tests. It grew a conducting nitride in 2 of 10 that did, and only from 450 °C. Of 28 that gave an oxide, another nitride or nothing, it wrongly grew the conductor in 11 (4 with that crowding), and nothing in 14. With O₂ or O₃ as the only co-reactant, all 12 processes of Co, Cu, Ni and W really gave oxides, but it gave the metal in 7. It was off by a mean 122 K (23% of the absolute temperature; +89 K with its sign) in 11 lowest reported temperatures of growth, most of all on the nitrides, against 79 K for guessing their median. In 11 temperatures of decomposition, many only bounds and none on Cu or Ni, it was off by 264 K (51%; +264 K), or 135 K (26%; +84 K) with graphite, against 66 K. Those figures count as 650 °C the 2 that didn't grow below that, and the 7 that didn't decompose (1 with graphite)."], "members": [{"member": "Ni(CH2CHCH2)2", "note": "No temperature can be given in RPBE. With shared crowding, 473 K. The precursor's carbon has no sink in the model's main runs, so any that stays shuts the face, and limits the growth by assumption. A lack of deposition by the precursor alone, or a window's upper end, is therefore no sign that it's stable. In the other limit, if its carbon can also become graphite with no barrier, which may be too easy, the precursor alone first goes on depositing at 150 °C in rev-vdW-DF2. Only bare C atoms and chains become graphite, so any other fragments can jam the face, and delay that by over 100 K.", "rev-vdW-DF2": 498.0, "r²SCAN+rVV10": 573.0, "optB88-vdW": 473.0}, {"member": "Ni(CH2CHCH2)Cp", "note": "No temperature can be given in RPBE. With shared crowding, 798 K. The precursor's carbon has no sink in the model's main runs, so any that stays shuts the face, and limits the growth by assumption. A lack of deposition by the precursor alone, or a window's upper end, is therefore no sign that it's stable. In the other limit, if its carbon can also become graphite with no barrier, which may be too easy, the precursor alone first goes on depositing at 300 °C in rev-vdW-DF2. Only bare C atoms and chains become graphite, so any other fragments can jam the face, and delay that by over 100 K.", "rev-vdW-DF2": 823.0, "r²SCAN+rVV10": 873.0, "optB88-vdW": 798.0}, {"member": "Ni(CO)4", "note": "Perhaps lower in RPBE. With no Hubbard U, rev-vdW-DF2 forms NiO from its elements with a static energy of -1.50 eV, 40% less in size than r²SCAN+rVV10's -2.51, so it may miss an oxide. The precursor's carbon has no sink in the model's main runs, so any that stays shuts the face, and limits the growth by assumption. A lack of deposition by the precursor alone, or a window's upper end, is therefore no sign that it's stable. In the other limit, if its carbon can also become graphite with no barrier, which may be too easy, the precursor alone first goes on depositing at 75 °C in rev-vdW-DF2. Only bare C atoms and chains become graphite, so any other fragments can jam the face, and delay that by over 100 K.", "rev-vdW-DF2": 348.0, "r²SCAN+rVV10": 348.0, "optB88-vdW": 348.0, "RPBE": 323.0}, {"member": "Ni(EtCp)2", "note": "No temperature can be given in rev-vdW-DF2, r²SCAN+rVV10, optB88-vdW and RPBE. The precursor's carbon has no sink in the model's main runs, so any that stays shuts the face, and limits the growth by assumption. A lack of deposition by the precursor alone, or a window's upper end, is therefore no sign that it's stable. In the other limit, if its carbon can also become graphite with no barrier, which may be too easy, the precursor alone first goes on depositing at 350 °C in rev-vdW-DF2. Only bare C atoms and chains become graphite, so any other fragments can jam the face, and delay that by over 100 K."}, {"member": "Ni(Me-amd)2", "note": "No temperature can be given in rev-vdW-DF2, r²SCAN+rVV10, optB88-vdW and RPBE. The precursor's carbon has no sink in the model's main runs, so any that stays shuts the face, and limits the growth by assumption. A lack of deposition by the precursor alone, or a window's upper end, is therefore no sign that it's stable. In the other limit, if its carbon can also become graphite with no barrier, which may be too easy, the precursor alone first goes on depositing at 300 °C in rev-vdW-DF2. Only bare C atoms and chains become graphite, so any other fragments can jam the face, and delay that by over 100 K. Near or below the simulated amounts of N*, DFT's layers rebuild the face or react, so their saturation is unsure, and a real face may go on reacting."}, {"member": "Ni(acac)2", "note": "No temperature can be given in rev-vdW-DF2, r²SCAN+rVV10, optB88-vdW and RPBE. With no Hubbard U, rev-vdW-DF2 forms NiO from its elements with a static energy of -1.50 eV, 40% less in size than r²SCAN+rVV10's -2.51, so it may miss an oxide. The precursor's carbon has no sink in the model's main runs, so any that stays shuts the face, and limits the growth by assumption. A lack of deposition by the precursor alone, or a window's upper end, is therefore no sign that it's stable. In the other limit, if its carbon can also become graphite with no barrier, which may be too easy, the precursor alone first goes on depositing at 225 °C in rev-vdW-DF2. Only bare C atoms and chains become graphite, so any other fragments can jam the face, and delay that by over 100 K."}, {"member": "Ni(dmap)2", "note": "No temperature can be given in r²SCAN+rVV10 and RPBE. With shared crowding, 473 K. With no Hubbard U, rev-vdW-DF2 forms NiO from its elements with a static energy of -1.50 eV, 40% less in size than r²SCAN+rVV10's -2.51, so it may miss an oxide. The precursor's carbon has no sink in the model's main runs, so any that stays shuts the face, and limits the growth by assumption. A lack of deposition by the precursor alone, or a window's upper end, is therefore no sign that it's stable. In the other limit, if its carbon can also become graphite with no barrier, which may be too easy, the precursor alone first goes on depositing at 150 °C in rev-vdW-DF2. Only bare C atoms and chains become graphite, so any other fragments can jam the face, and delay that by over 100 K. Near or below the simulated amounts of N*, DFT's layers rebuild the face or react, so their saturation is unsure, and a real face may go on reacting.", "rev-vdW-DF2": 448.0, "optB88-vdW": 448.0}, {"member": "Ni(iPr-dad)2", "note": "No temperature can be given in rev-vdW-DF2, r²SCAN+rVV10, optB88-vdW and RPBE. The precursor's carbon has no sink in the model's main runs, so any that stays shuts the face, and limits the growth by assumption. A lack of deposition by the precursor alone, or a window's upper end, is therefore no sign that it's stable. In the other limit, if its carbon can also become graphite with no barrier, which may be too easy, the precursor alone first goes on depositing at 200 °C in rev-vdW-DF2. Only bare C atoms and chains become graphite, so any other fragments can jam the face, and delay that by over 100 K. Near or below the simulated amounts of N*, DFT's layers rebuild the face or react, so their saturation is unsure, and a real face may go on reacting."}, {"member": "Ni(tmeda)Cl2", "note": "No temperature can be given in r²SCAN+rVV10. With shared crowding, 798 K. The precursor's carbon has no sink in the model's main runs, so any that stays shuts the face, and limits the growth by assumption. A lack of deposition by the precursor alone, or a window's upper end, is therefore no sign that it's stable. In the other limit, if its carbon can also become graphite with no barrier, which may be too easy, the precursor alone first goes on depositing at 500 °C in rev-vdW-DF2. Only bare C atoms and chains become graphite, so any other fragments can jam the face, and delay that by over 100 K. Each functional takes free Ni(tmeda)Cl2 at its own lowest spin, with 0 unpaired electrons in rev-vdW-DF2, but 2 in r²SCAN+rVV10 and 2 in RPBE. On the face they all began from rev-vdW-DF2's spin, so one that favours another may bind it too weakly, by up to several tenths of an eV. Near or below the simulated amounts of N*, DFT's layers rebuild the face or react, so their saturation is unsure, and a real face may go on reacting.", "rev-vdW-DF2": 773.0, "optB88-vdW": 823.0, "RPBE": 623.0}, {"member": "NiCl2", "note": "For this halide the functionals may err downhill. rev-vdW-DF2's enthalpy of NiCl2(g) → Ni(s) + Cl2(g) at 25 °C is 0.29 eV, 63% under CCSD(T)'s 0.78 (which uses the metal's measured sublimation), and optB88-vdW's is near it. So their growth, above all by the precursor alone, may be false or begin too cold. In rev-vdW-DF2 NiCl2's dose is over 10,000 times its vapour pressure at 50 to 275 °C, so it would probably just condense there. The model doesn't let it, so any growth there may be false.", "rev-vdW-DF2": 598.0, "r²SCAN+rVV10": 923.0, "optB88-vdW": 623.0, "RPBE": 923.0}, {"member": "NiCp(NO)", "note": "With shared crowding, 823 K. With no Hubbard U, rev-vdW-DF2 forms NiO from its elements with a static energy of -1.50 eV, 40% less in size than r²SCAN+rVV10's -2.51, so it may miss an oxide. The precursor's carbon has no sink in the model's main runs, so any that stays shuts the face, and limits the growth by assumption. A lack of deposition by the precursor alone, or a window's upper end, is therefore no sign that it's stable. In the other limit, if its carbon can also become graphite with no barrier, which may be too easy, the precursor alone first goes on depositing at 300 °C in rev-vdW-DF2. Only bare C atoms and chains become graphite, so any other fragments can jam the face, and delay that by over 100 K. Near or below the simulated amounts of N*, DFT's layers rebuild the face or react, so their saturation is unsure, and a real face may go on reacting.", "rev-vdW-DF2": 798.0, "r²SCAN+rVV10": 773.0, "optB88-vdW": 798.0, "RPBE": 673.0}, {"member": "NiCp2", "note": "No temperature can be given in rev-vdW-DF2, r²SCAN+rVV10, optB88-vdW and RPBE. The precursor's carbon has no sink in the model's main runs, so any that stays shuts the face, and limits the growth by assumption. A lack of deposition by the precursor alone, or a window's upper end, is therefore no sign that it's stable. In the other limit, if its carbon can also become graphite with no barrier, which may be too easy, the precursor alone first goes on depositing at 275 °C in rev-vdW-DF2. Only bare C atoms and chains become graphite, so any other fragments can jam the face, and delay that by over 100 K."}], "agreement": {"margin": 25.0, "all methods but RPBE": {"on_each_member's_sign": {"agree": 7, "disagree": 0}, "on_each_pair's_order": {"agree": 15, "disagree": 2, "too_close_to_tell": 4}}, "all methods": {"on_each_member's_sign": {"agree": 7, "disagree": 0}, "on_each_pair's_order": {"agree": 14, "disagree": 3, "too_close_to_tell": 4}}, "optB88-vdW against rev-vdW-DF2": {"on_each_member's_sign": {"agree": 7, "disagree": 0}, "on_each_pair's_order": {"agree": 17, "disagree": 0, "too_close_to_tell": 4}, "mean_difference": 3.57, "mean_absolute_difference_as_percent_of_the_mean_size": 2.9, "mean_absolute_difference_in_changes_between_members_as_percent_of_their_mean_size": 13.5}, "r²SCAN+rVV10 against rev-vdW-DF2": {"on_each_member's_sign": {"agree": 5, "disagree": 0}, "on_each_pair's_order": {"agree": 7, "disagree": 2, "too_close_to_tell": 1}, "mean_difference": 85.0, "mean_absolute_difference_as_percent_of_the_mean_size": 15.5, "mean_absolute_difference_in_changes_between_members_as_percent_of_their_mean_size": 62.0}, "RPBE against rev-vdW-DF2": {"on_each_member's_sign": {"agree": 4, "disagree": 0}, "on_each_pair's_order": {"agree": 3, "disagree": 2, "too_close_to_tell": 1}, "mean_difference": 6.25, "mean_absolute_difference_as_percent_of_the_mean_size": 24.8, "mean_absolute_difference_in_changes_between_members_as_percent_of_their_mean_size": 100.0}}}, {"quantity": "the lowest temperature at which one dose of the precursor by itself leaves a C atom a nm² in broken ligands, in K", "methods_and_checks": ["Our own mean-field simulations of thermal ALD on one face of the film, every 25 °C from 50 to 650 °C, with rate constants from plane-wave DFT: rev-vdW-DF2's structures and vibrations, and each functional's single points. Doses are 10 Pa of the precursor for 2 s and 100 Pa of each co-reactant for 10 s. optB88-vdW is close kin to rev-vdW-DF2, and RPBE has no dispersion, which can give a molecule a false barrier to landing. The model has only the film's own surface and buries free carbon only where a quantity says so, so it can miss the decomposition that ends a real window. It assumes that by-products never return, so that an uphill cycle can run, that a dose of Si or B limits itself, and that just one layer of a compound film can react in a cycle, and mixes freely. It also assumes that H and a co-reactant's own species don't crowd the precursor's, though in DFT's layers they do. Many windows rest on that, so a note gives rev-vdW-DF2's value with shared crowding where it differs. Each cycle has its own list of steps, whose choice can change a carbon-bearing precursor's growth hundreds of times, and decide whether there is any. A full layer can jam, since a step's products need their whole size in it, which can give a false lack of growth. Growth can be very sensitive to those sizes: making one residue 7% smaller cut one cycle's a hundredfold, and giving fragments that differ only in H their own sizes, in place of one, moved some onsets by over 200 K, in several functionals alike. Growth counts as the film's where it's near its composition, the precursor doesn't go on depositing with its residues, and no one foreign solid stays favoured, with over one atom a nm² of its foreign elements on the face, through all the doses (in unlimited growth, the precursor's) of the last cycle, or of most of the last ones where they swing. One usually is after some dose, so a real film may be impure. Growth doesn't count as self-limited where a longer dose of the precursor, or of a co-reactant with Al or Zn, was found to raise the deposit steeply, to several layers. All four functionals put every checked deposition from a halide, a carbonyl or RuO4 too far uphill, by about half of its enthalpy's mean size, so a lack of growth, or etching, may be false even where they agree. This model missed our pass mark against published processes (70% of each outcome right, and temperatures within 50 K, better than guessing their median and 75% in order). So did an earlier version, whose cases guided its changes. It ran at its own doses, on flat faces, and is fitted to no case, but wasn't built blind to any. Growth counted, self-limited or not, at any temperature that the paper tried, unless one foreign solid stayed favoured. The figures are rev-vdW-DF2's. Its new cases are too few for a pass. Of 6 processes that grew the metal, it grew it in 3, but all of those are just old cases with one more dose. In 6 that grew an oxide or a nitride, it grew no metal, but nothing else either. For 7 precursors, its temperatures of decomposition were a mean 219 K from the published ones (42% of the absolute temperature; +162 K with its sign), or 120 K (23%; +40 K) if their carbon can become graphite, against 85 K for guessing their median. Many of the published ones are only upper bounds, and one is disputed. On the old cases, which are no test of the changes, it grew the metal in 19 of the 24 that did (RPBE in 4, and rev-vdW-DF2 in 2 if every adsorbate crowds every other), and wrongly in 3 of the 11 that didn't. It was off by 78 K (16%; +58 K) in 18 lowest reported temperatures of growth, against 47 K for guessing, and by 267 K (50%; +255 K) in 8 of decomposition, or 126 K (24%; +37 K) with graphite, against 86 K. Temperatures outside 50 to 650 °C count as those ends, and without graphite 9 of the 15 precursors didn't decompose below 650 °C. Most of the processes that grew the metal burn the ligands of Ru, Rh or Ir, and none confirms the model's growth from a chloride, or of a silicide or an aluminide. The model also missed our pass mark on published processes for Co, Cu, Ni, Pt, W and four nitrides, with no silicide or aluminide among them. They were listed beforehand, but the model was then changed after runs on closely related cycles, and a few weren't calculated. In rev-vdW-DF2 it grew the metal in 13 of 15 that did (7 if every adsorbate crowds every other, and 4 in RPBE), though two of those were only a Cu precursor's own decomposition. The count stayed at 13 until more of nitrogen's steps were added, which made it 14, but that came after these results had been seen, so the gain is no test. It grew the metal in just 2 of 12 more that had been set aside as poorer tests. It grew a conducting nitride in 2 of 10 that did, and only from 450 °C. Of 28 that gave an oxide, another nitride or nothing, it wrongly grew the conductor in 11 (4 with that crowding), and nothing in 14. With O₂ or O₃ as the only co-reactant, all 12 processes of Co, Cu, Ni and W really gave oxides, but it gave the metal in 7. It was off by a mean 122 K (23% of the absolute temperature; +89 K with its sign) in 11 lowest reported temperatures of growth, most of all on the nitrides, against 79 K for guessing their median. In 11 temperatures of decomposition, many only bounds and none on Cu or Ni, it was off by 264 K (51%; +264 K), or 135 K (26%; +84 K) with graphite, against 66 K. Those figures count as 650 °C the 2 that didn't grow below that, and the 7 that didn't decompose (1 with graphite)."], "members": [{"member": "Ni(CH2CHCH2)2", "note": "Perhaps lower in rev-vdW-DF2, r²SCAN+rVV10 and optB88-vdW. The precursor's carbon has no sink in the model's main runs, so any that stays shuts the face, and limits the growth by assumption. A lack of deposition by the precursor alone, or a window's upper end, is therefore no sign that it's stable. In the other limit, if its carbon can also become graphite with no barrier, which may be too easy, the precursor alone first goes on depositing at 150 °C in rev-vdW-DF2. Only bare C atoms and chains become graphite, so any other fragments can jam the face, and delay that by over 100 K.", "rev-vdW-DF2": 323.0, "r²SCAN+rVV10": 323.0, "optB88-vdW": 323.0, "RPBE": 923.0}, {"member": "Ni(CH2CHCH2)Cp", "note": "None up to 923 K in RPBE. Perhaps lower in rev-vdW-DF2, r²SCAN+rVV10 and optB88-vdW. The precursor's carbon has no sink in the model's main runs, so any that stays shuts the face, and limits the growth by assumption. A lack of deposition by the precursor alone, or a window's upper end, is therefore no sign that it's stable. In the other limit, if its carbon can also become graphite with no barrier, which may be too easy, the precursor alone first goes on depositing at 300 °C in rev-vdW-DF2. Only bare C atoms and chains become graphite, so any other fragments can jam the face, and delay that by over 100 K.", "rev-vdW-DF2": 323.0, "r²SCAN+rVV10": 323.0, "optB88-vdW": 323.0}, {"member": "Ni(CO)4", "note": "None up to 923 K in rev-vdW-DF2, r²SCAN+rVV10, optB88-vdW and RPBE. With no Hubbard U, rev-vdW-DF2 forms NiO from its elements with a static energy of -1.50 eV, 40% less in size than r²SCAN+rVV10's -2.51, so it may miss an oxide. The precursor's carbon has no sink in the model's main runs, so any that stays shuts the face, and limits the growth by assumption. A lack of deposition by the precursor alone, or a window's upper end, is therefore no sign that it's stable. In the other limit, if its carbon can also become graphite with no barrier, which may be too easy, the precursor alone first goes on depositing at 75 °C in rev-vdW-DF2. Only bare C atoms and chains become graphite, so any other fragments can jam the face, and delay that by over 100 K."}, {"member": "Ni(EtCp)2", "note": "None up to 923 K in RPBE. Perhaps lower in rev-vdW-DF2, r²SCAN+rVV10 and optB88-vdW. The precursor's carbon has no sink in the model's main runs, so any that stays shuts the face, and limits the growth by assumption. A lack of deposition by the precursor alone, or a window's upper end, is therefore no sign that it's stable. In the other limit, if its carbon can also become graphite with no barrier, which may be too easy, the precursor alone first goes on depositing at 350 °C in rev-vdW-DF2. Only bare C atoms and chains become graphite, so any other fragments can jam the face, and delay that by over 100 K.", "rev-vdW-DF2": 323.0, "r²SCAN+rVV10": 323.0, "optB88-vdW": 323.0}, {"member": "Ni(Me-amd)2", "note": "None up to 923 K in RPBE. Perhaps lower in rev-vdW-DF2, r²SCAN+rVV10 and optB88-vdW. The precursor's carbon has no sink in the model's main runs, so any that stays shuts the face, and limits the growth by assumption. A lack of deposition by the precursor alone, or a window's upper end, is therefore no sign that it's stable. In the other limit, if its carbon can also become graphite with no barrier, which may be too easy, the precursor alone first goes on depositing at 300 °C in rev-vdW-DF2. Only bare C atoms and chains become graphite, so any other fragments can jam the face, and delay that by over 100 K. Near or below the simulated amounts of N*, DFT's layers rebuild the face or react, so their saturation is unsure, and a real face may go on reacting.", "rev-vdW-DF2": 323.0, "r²SCAN+rVV10": 323.0, "optB88-vdW": 323.0}, {"member": "Ni(acac)2", "note": "None up to 923 K in RPBE. Perhaps lower in rev-vdW-DF2, r²SCAN+rVV10 and optB88-vdW. With no Hubbard U, rev-vdW-DF2 forms NiO from its elements with a static energy of -1.50 eV, 40% less in size than r²SCAN+rVV10's -2.51, so it may miss an oxide. The precursor's carbon has no sink in the model's main runs, so any that stays shuts the face, and limits the growth by assumption. A lack of deposition by the precursor alone, or a window's upper end, is therefore no sign that it's stable. In the other limit, if its carbon can also become graphite with no barrier, which may be too easy, the precursor alone first goes on depositing at 225 °C in rev-vdW-DF2. Only bare C atoms and chains become graphite, so any other fragments can jam the face, and delay that by over 100 K.", "rev-vdW-DF2": 323.0, "r²SCAN+rVV10": 323.0, "optB88-vdW": 323.0}, {"member": "Ni(dmap)2", "note": "None up to 923 K in RPBE. Perhaps lower in rev-vdW-DF2, r²SCAN+rVV10 and optB88-vdW. With no Hubbard U, rev-vdW-DF2 forms NiO from its elements with a static energy of -1.50 eV, 40% less in size than r²SCAN+rVV10's -2.51, so it may miss an oxide. The precursor's carbon has no sink in the model's main runs, so any that stays shuts the face, and limits the growth by assumption. A lack of deposition by the precursor alone, or a window's upper end, is therefore no sign that it's stable. In the other limit, if its carbon can also become graphite with no barrier, which may be too easy, the precursor alone first goes on depositing at 150 °C in rev-vdW-DF2. Only bare C atoms and chains become graphite, so any other fragments can jam the face, and delay that by over 100 K. Near or below the simulated amounts of N*, DFT's layers rebuild the face or react, so their saturation is unsure, and a real face may go on reacting.", "rev-vdW-DF2": 323.0, "r²SCAN+rVV10": 323.0, "optB88-vdW": 323.0}, {"member": "Ni(iPr-dad)2", "note": "None up to 923 K in RPBE. Perhaps lower in rev-vdW-DF2, r²SCAN+rVV10 and optB88-vdW. The precursor's carbon has no sink in the model's main runs, so any that stays shuts the face, and limits the growth by assumption. A lack of deposition by the precursor alone, or a window's upper end, is therefore no sign that it's stable. In the other limit, if its carbon can also become graphite with no barrier, which may be too easy, the precursor alone first goes on depositing at 200 °C in rev-vdW-DF2. Only bare C atoms and chains become graphite, so any other fragments can jam the face, and delay that by over 100 K. Near or below the simulated amounts of N*, DFT's layers rebuild the face or react, so their saturation is unsure, and a real face may go on reacting.", "rev-vdW-DF2": 323.0, "r²SCAN+rVV10": 323.0, "optB88-vdW": 323.0}, {"member": "Ni(tmeda)Cl2", "note": "With shared crowding, 723 K. The precursor's carbon has no sink in the model's main runs, so any that stays shuts the face, and limits the growth by assumption. A lack of deposition by the precursor alone, or a window's upper end, is therefore no sign that it's stable. In the other limit, if its carbon can also become graphite with no barrier, which may be too easy, the precursor alone first goes on depositing at 500 °C in rev-vdW-DF2. Only bare C atoms and chains become graphite, so any other fragments can jam the face, and delay that by over 100 K. Each functional takes free Ni(tmeda)Cl2 at its own lowest spin, with 0 unpaired electrons in rev-vdW-DF2, but 2 in r²SCAN+rVV10 and 2 in RPBE. On the face they all began from rev-vdW-DF2's spin, so one that favours another may bind it too weakly, by up to several tenths of an eV. Near or below the simulated amounts of N*, DFT's layers rebuild the face or react, so their saturation is unsure, and a real face may go on reacting.", "rev-vdW-DF2": 698.0, "r²SCAN+rVV10": 773.0, "optB88-vdW": 748.0, "RPBE": 423.0}, {"member": "NiCp(NO)", "note": "Perhaps lower in rev-vdW-DF2, r²SCAN+rVV10 and optB88-vdW. With no Hubbard U, rev-vdW-DF2 forms NiO from its elements with a static energy of -1.50 eV, 40% less in size than r²SCAN+rVV10's -2.51, so it may miss an oxide. The precursor's carbon has no sink in the model's main runs, so any that stays shuts the face, and limits the growth by assumption. A lack of deposition by the precursor alone, or a window's upper end, is therefore no sign that it's stable. In the other limit, if its carbon can also become graphite with no barrier, which may be too easy, the precursor alone first goes on depositing at 300 °C in rev-vdW-DF2. Only bare C atoms and chains become graphite, so any other fragments can jam the face, and delay that by over 100 K. Near or below the simulated amounts of N*, DFT's layers rebuild the face or react, so their saturation is unsure, and a real face may go on reacting.", "rev-vdW-DF2": 323.0, "r²SCAN+rVV10": 323.0, "optB88-vdW": 323.0, "RPBE": 448.0}, {"member": "NiCp2", "note": "None up to 923 K in RPBE. Perhaps lower in rev-vdW-DF2, r²SCAN+rVV10 and optB88-vdW. With shared crowding, 348 K. The precursor's carbon has no sink in the model's main runs, so any that stays shuts the face, and limits the growth by assumption. A lack of deposition by the precursor alone, or a window's upper end, is therefore no sign that it's stable. In the other limit, if its carbon can also become graphite with no barrier, which may be too easy, the precursor alone first goes on depositing at 275 °C in rev-vdW-DF2. Only bare C atoms and chains become graphite, so any other fragments can jam the face, and delay that by over 100 K.", "rev-vdW-DF2": 323.0, "r²SCAN+rVV10": 323.0, "optB88-vdW": 323.0}], "agreement": {"margin": 25.0, "all methods but RPBE": {"on_each_member's_sign": {"agree": 10, "disagree": 0}, "on_each_pair's_order": {"agree": 9, "disagree": 0, "too_close_to_tell": 36}}, "all methods": {"on_each_member's_sign": {"agree": 10, "disagree": 0}, "on_each_pair's_order": {"agree": 7, "disagree": 1, "too_close_to_tell": 37}}, "r²SCAN+rVV10 against rev-vdW-DF2": {"on_each_member's_sign": {"agree": 10, "disagree": 0}, "on_each_pair's_order": {"agree": 9, "disagree": 0, "too_close_to_tell": 36}, "mean_difference": 7.5, "mean_absolute_difference_as_percent_of_the_mean_size": 2.1, "mean_absolute_difference_in_changes_between_members_as_percent_of_their_mean_size": 20.0}, "optB88-vdW against rev-vdW-DF2": {"on_each_member's_sign": {"agree": 10, "disagree": 0}, "on_each_pair's_order": {"agree": 9, "disagree": 0, "too_close_to_tell": 36}, "mean_difference": 5.0, "mean_absolute_difference_as_percent_of_the_mean_size": 1.4, "mean_absolute_difference_in_changes_between_members_as_percent_of_their_mean_size": 13.3}, "RPBE against rev-vdW-DF2": {"on_each_member's_sign": {"agree": 3, "disagree": 0}, "on_each_pair's_order": {"agree": 0, "disagree": 1, "too_close_to_tell": 2}, "mean_difference": 150.0, "mean_absolute_difference_as_percent_of_the_mean_size": 74.4, "mean_absolute_difference_in_changes_between_members_as_percent_of_their_mean_size": 233.3}}}, {"quantity": "the lowest temperature at which the precursor by itself goes on depositing if its carbon can also become graphite with no barrier, in K", "methods_and_checks": ["Our own mean-field simulations of thermal ALD on one face of the film, every 25 °C from 50 to 650 °C, with rate constants from plane-wave DFT: rev-vdW-DF2's structures and vibrations, and each functional's single points. Doses are 10 Pa of the precursor for 2 s and 100 Pa of each co-reactant for 10 s. optB88-vdW is close kin to rev-vdW-DF2, and RPBE has no dispersion, which can give a molecule a false barrier to landing. The model has only the film's own surface and buries free carbon only where a quantity says so, so it can miss the decomposition that ends a real window. It assumes that by-products never return, so that an uphill cycle can run, that a dose of Si or B limits itself, and that just one layer of a compound film can react in a cycle, and mixes freely. It also assumes that H and a co-reactant's own species don't crowd the precursor's, though in DFT's layers they do. Many windows rest on that, so a note gives rev-vdW-DF2's value with shared crowding where it differs. Each cycle has its own list of steps, whose choice can change a carbon-bearing precursor's growth hundreds of times, and decide whether there is any. A full layer can jam, since a step's products need their whole size in it, which can give a false lack of growth. Growth can be very sensitive to those sizes: making one residue 7% smaller cut one cycle's a hundredfold, and giving fragments that differ only in H their own sizes, in place of one, moved some onsets by over 200 K, in several functionals alike. Growth counts as the film's where it's near its composition, the precursor doesn't go on depositing with its residues, and no one foreign solid stays favoured, with over one atom a nm² of its foreign elements on the face, through all the doses (in unlimited growth, the precursor's) of the last cycle, or of most of the last ones where they swing. One usually is after some dose, so a real film may be impure. Growth doesn't count as self-limited where a longer dose of the precursor, or of a co-reactant with Al or Zn, was found to raise the deposit steeply, to several layers. All four functionals put every checked deposition from a halide, a carbonyl or RuO4 too far uphill, by about half of its enthalpy's mean size, so a lack of growth, or etching, may be false even where they agree. This model missed our pass mark against published processes (70% of each outcome right, and temperatures within 50 K, better than guessing their median and 75% in order). So did an earlier version, whose cases guided its changes. It ran at its own doses, on flat faces, and is fitted to no case, but wasn't built blind to any. Growth counted, self-limited or not, at any temperature that the paper tried, unless one foreign solid stayed favoured. The figures are rev-vdW-DF2's. Its new cases are too few for a pass. Of 6 processes that grew the metal, it grew it in 3, but all of those are just old cases with one more dose. In 6 that grew an oxide or a nitride, it grew no metal, but nothing else either. For 7 precursors, its temperatures of decomposition were a mean 219 K from the published ones (42% of the absolute temperature; +162 K with its sign), or 120 K (23%; +40 K) if their carbon can become graphite, against 85 K for guessing their median. Many of the published ones are only upper bounds, and one is disputed. On the old cases, which are no test of the changes, it grew the metal in 19 of the 24 that did (RPBE in 4, and rev-vdW-DF2 in 2 if every adsorbate crowds every other), and wrongly in 3 of the 11 that didn't. It was off by 78 K (16%; +58 K) in 18 lowest reported temperatures of growth, against 47 K for guessing, and by 267 K (50%; +255 K) in 8 of decomposition, or 126 K (24%; +37 K) with graphite, against 86 K. Temperatures outside 50 to 650 °C count as those ends, and without graphite 9 of the 15 precursors didn't decompose below 650 °C. Most of the processes that grew the metal burn the ligands of Ru, Rh or Ir, and none confirms the model's growth from a chloride, or of a silicide or an aluminide. The model also missed our pass mark on published processes for Co, Cu, Ni, Pt, W and four nitrides, with no silicide or aluminide among them. They were listed beforehand, but the model was then changed after runs on closely related cycles, and a few weren't calculated. In rev-vdW-DF2 it grew the metal in 13 of 15 that did (7 if every adsorbate crowds every other, and 4 in RPBE), though two of those were only a Cu precursor's own decomposition. The count stayed at 13 until more of nitrogen's steps were added, which made it 14, but that came after these results had been seen, so the gain is no test. It grew the metal in just 2 of 12 more that had been set aside as poorer tests. It grew a conducting nitride in 2 of 10 that did, and only from 450 °C. Of 28 that gave an oxide, another nitride or nothing, it wrongly grew the conductor in 11 (4 with that crowding), and nothing in 14. With O₂ or O₃ as the only co-reactant, all 12 processes of Co, Cu, Ni and W really gave oxides, but it gave the metal in 7. It was off by a mean 122 K (23% of the absolute temperature; +89 K with its sign) in 11 lowest reported temperatures of growth, most of all on the nitrides, against 79 K for guessing their median. In 11 temperatures of decomposition, many only bounds and none on Cu or Ni, it was off by 264 K (51%; +264 K), or 135 K (26%; +84 K) with graphite, against 66 K. Those figures count as 650 °C the 2 that didn't grow below that, and the 7 that didn't decompose (1 with graphite)."], "members": [{"member": "Ni(CH2CHCH2)2", "note": "With shared crowding, 448 K. The precursor's carbon has no sink in the model's main runs, so any that stays shuts the face, and limits the growth by assumption. A lack of deposition by the precursor alone, or a window's upper end, is therefore no sign that it's stable. In the other limit, if its carbon can also become graphite with no barrier, which may be too easy, the precursor alone first goes on depositing at 150 °C in rev-vdW-DF2. Only bare C atoms and chains become graphite, so any other fragments can jam the face, and delay that by over 100 K.", "rev-vdW-DF2": 423.0, "r²SCAN+rVV10": 423.0, "optB88-vdW": 423.0, "RPBE": 848.0}, {"member": "Ni(CH2CHCH2)Cp", "note": "No temperature can be given in RPBE. With shared crowding, 598 K. The precursor's carbon has no sink in the model's main runs, so any that stays shuts the face, and limits the growth by assumption. A lack of deposition by the precursor alone, or a window's upper end, is therefore no sign that it's stable. In the other limit, if its carbon can also become graphite with no barrier, which may be too easy, the precursor alone first goes on depositing at 300 °C in rev-vdW-DF2. Only bare C atoms and chains become graphite, so any other fragments can jam the face, and delay that by over 100 K.", "rev-vdW-DF2": 573.0, "r²SCAN+rVV10": 523.0, "optB88-vdW": 573.0}, {"member": "Ni(CO)4", "note": "Perhaps lower in RPBE. With no Hubbard U, rev-vdW-DF2 forms NiO from its elements with a static energy of -1.50 eV, 40% less in size than r²SCAN+rVV10's -2.51, so it may miss an oxide. The precursor's carbon has no sink in the model's main runs, so any that stays shuts the face, and limits the growth by assumption. A lack of deposition by the precursor alone, or a window's upper end, is therefore no sign that it's stable. In the other limit, if its carbon can also become graphite with no barrier, which may be too easy, the precursor alone first goes on depositing at 75 °C in rev-vdW-DF2. Only bare C atoms and chains become graphite, so any other fragments can jam the face, and delay that by over 100 K.", "rev-vdW-DF2": 348.0, "r²SCAN+rVV10": 348.0, "optB88-vdW": 348.0, "RPBE": 323.0}, {"member": "Ni(EtCp)2", "note": "No temperature can be given in RPBE. The precursor's carbon has no sink in the model's main runs, so any that stays shuts the face, and limits the growth by assumption. A lack of deposition by the precursor alone, or a window's upper end, is therefore no sign that it's stable. In the other limit, if its carbon can also become graphite with no barrier, which may be too easy, the precursor alone first goes on depositing at 350 °C in rev-vdW-DF2. Only bare C atoms and chains become graphite, so any other fragments can jam the face, and delay that by over 100 K.", "rev-vdW-DF2": 623.0, "r²SCAN+rVV10": 598.0, "optB88-vdW": 623.0}, {"member": "Ni(Me-amd)2", "note": "No temperature can be given in RPBE. The precursor's carbon has no sink in the model's main runs, so any that stays shuts the face, and limits the growth by assumption. A lack of deposition by the precursor alone, or a window's upper end, is therefore no sign that it's stable. In the other limit, if its carbon can also become graphite with no barrier, which may be too easy, the precursor alone first goes on depositing at 300 °C in rev-vdW-DF2. Only bare C atoms and chains become graphite, so any other fragments can jam the face, and delay that by over 100 K. Near or below the simulated amounts of N*, DFT's layers rebuild the face or react, so their saturation is unsure, and a real face may go on reacting.", "rev-vdW-DF2": 573.0, "r²SCAN+rVV10": 573.0, "optB88-vdW": 573.0}, {"member": "Ni(acac)2", "note": "No temperature can be given in RPBE. With no Hubbard U, rev-vdW-DF2 forms NiO from its elements with a static energy of -1.50 eV, 40% less in size than r²SCAN+rVV10's -2.51, so it may miss an oxide. The precursor's carbon has no sink in the model's main runs, so any that stays shuts the face, and limits the growth by assumption. A lack of deposition by the precursor alone, or a window's upper end, is therefore no sign that it's stable. In the other limit, if its carbon can also become graphite with no barrier, which may be too easy, the precursor alone first goes on depositing at 225 °C in rev-vdW-DF2. Only bare C atoms and chains become graphite, so any other fragments can jam the face, and delay that by over 100 K.", "rev-vdW-DF2": 498.0, "r²SCAN+rVV10": 473.0, "optB88-vdW": 473.0}, {"member": "Ni(dmap)2", "note": "No temperature can be given in RPBE. With shared crowding, 448 K. With no Hubbard U, rev-vdW-DF2 forms NiO from its elements with a static energy of -1.50 eV, 40% less in size than r²SCAN+rVV10's -2.51, so it may miss an oxide. The precursor's carbon has no sink in the model's main runs, so any that stays shuts the face, and limits the growth by assumption. A lack of deposition by the precursor alone, or a window's upper end, is therefore no sign that it's stable. In the other limit, if its carbon can also become graphite with no barrier, which may be too easy, the precursor alone first goes on depositing at 150 °C in rev-vdW-DF2. Only bare C atoms and chains become graphite, so any other fragments can jam the face, and delay that by over 100 K. Near or below the simulated amounts of N*, DFT's layers rebuild the face or react, so their saturation is unsure, and a real face may go on reacting.", "rev-vdW-DF2": 423.0, "r²SCAN+rVV10": 448.0, "optB88-vdW": 423.0}, {"member": "Ni(iPr-dad)2", "note": "No temperature can be given in RPBE. With shared crowding, 498 K. The precursor's carbon has no sink in the model's main runs, so any that stays shuts the face, and limits the growth by assumption. A lack of deposition by the precursor alone, or a window's upper end, is therefore no sign that it's stable. In the other limit, if its carbon can also become graphite with no barrier, which may be too easy, the precursor alone first goes on depositing at 200 °C in rev-vdW-DF2. Only bare C atoms and chains become graphite, so any other fragments can jam the face, and delay that by over 100 K. Near or below the simulated amounts of N*, DFT's layers rebuild the face or react, so their saturation is unsure, and a real face may go on reacting.", "rev-vdW-DF2": 473.0, "r²SCAN+rVV10": 498.0, "optB88-vdW": 498.0}, {"member": "Ni(tmeda)Cl2", "note": "With shared crowding, 798 K. The precursor's carbon has no sink in the model's main runs, so any that stays shuts the face, and limits the growth by assumption. A lack of deposition by the precursor alone, or a window's upper end, is therefore no sign that it's stable. In the other limit, if its carbon can also become graphite with no barrier, which may be too easy, the precursor alone first goes on depositing at 500 °C in rev-vdW-DF2. Only bare C atoms and chains become graphite, so any other fragments can jam the face, and delay that by over 100 K. Each functional takes free Ni(tmeda)Cl2 at its own lowest spin, with 0 unpaired electrons in rev-vdW-DF2, but 2 in r²SCAN+rVV10 and 2 in RPBE. On the face they all began from rev-vdW-DF2's spin, so one that favours another may bind it too weakly, by up to several tenths of an eV. Near or below the simulated amounts of N*, DFT's layers rebuild the face or react, so their saturation is unsure, and a real face may go on reacting.", "rev-vdW-DF2": 773.0, "r²SCAN+rVV10": 898.0, "optB88-vdW": 773.0, "RPBE": 598.0}, {"member": "NiCp(NO)", "note": "With shared crowding, 598 K. With no Hubbard U, rev-vdW-DF2 forms NiO from its elements with a static energy of -1.50 eV, 40% less in size than r²SCAN+rVV10's -2.51, so it may miss an oxide. The precursor's carbon has no sink in the model's main runs, so any that stays shuts the face, and limits the growth by assumption. A lack of deposition by the precursor alone, or a window's upper end, is therefore no sign that it's stable. In the other limit, if its carbon can also become graphite with no barrier, which may be too easy, the precursor alone first goes on depositing at 300 °C in rev-vdW-DF2. Only bare C atoms and chains become graphite, so any other fragments can jam the face, and delay that by over 100 K. Near or below the simulated amounts of N*, DFT's layers rebuild the face or react, so their saturation is unsure, and a real face may go on reacting.", "rev-vdW-DF2": 573.0, "r²SCAN+rVV10": 548.0, "optB88-vdW": 598.0, "RPBE": 573.0}, {"member": "NiCp2", "note": "No temperature can be given in RPBE. With shared crowding, 573 K. The precursor's carbon has no sink in the model's main runs, so any that stays shuts the face, and limits the growth by assumption. A lack of deposition by the precursor alone, or a window's upper end, is therefore no sign that it's stable. In the other limit, if its carbon can also become graphite with no barrier, which may be too easy, the precursor alone first goes on depositing at 275 °C in rev-vdW-DF2. Only bare C atoms and chains become graphite, so any other fragments can jam the face, and delay that by over 100 K.", "rev-vdW-DF2": 548.0, "r²SCAN+rVV10": 523.0, "optB88-vdW": 548.0}], "agreement": {"margin": 25.0, "all methods but RPBE": {"on_each_member's_sign": {"agree": 11, "disagree": 0}, "on_each_pair's_order": {"agree": 42, "disagree": 0, "too_close_to_tell": 13}}, "all methods": {"on_each_member's_sign": {"agree": 11, "disagree": 0}, "on_each_pair's_order": {"agree": 39, "disagree": 2, "too_close_to_tell": 14}}, "r²SCAN+rVV10 against rev-vdW-DF2": {"on_each_member's_sign": {"agree": 11, "disagree": 0}, "on_each_pair's_order": {"agree": 43, "disagree": 0, "too_close_to_tell": 12}, "mean_difference": 2.27, "mean_absolute_difference_as_percent_of_the_mean_size": 5.6, "mean_absolute_difference_in_changes_between_members_as_percent_of_their_mean_size": 35.6}, "optB88-vdW against rev-vdW-DF2": {"on_each_member's_sign": {"agree": 11, "disagree": 0}, "on_each_pair's_order": {"agree": 46, "disagree": 0, "too_close_to_tell": 9}, "mean_difference": 2.27, "mean_absolute_difference_as_percent_of_the_mean_size": 1.3, "mean_absolute_difference_in_changes_between_members_as_percent_of_their_mean_size": 9.6}, "RPBE against rev-vdW-DF2": {"on_each_member's_sign": {"agree": 4, "disagree": 0}, "on_each_pair's_order": {"agree": 3, "disagree": 2, "too_close_to_tell": 1}, "mean_difference": 56.2, "mean_absolute_difference_as_percent_of_the_mean_size": 29.5, "mean_absolute_difference_in_changes_between_members_as_percent_of_their_mean_size": 128.1}}}, {"quantity": "the width of the film's window of self-limited growth up to 400 °C, in K (25 for each temperature in it)", "methods_and_checks": ["Our own mean-field simulations of thermal ALD on one face of the film, every 25 °C from 50 to 650 °C, with rate constants from plane-wave DFT: rev-vdW-DF2's structures and vibrations, and each functional's single points. Doses are 10 Pa of the precursor for 2 s and 100 Pa of each co-reactant for 10 s. optB88-vdW is close kin to rev-vdW-DF2, and RPBE has no dispersion, which can give a molecule a false barrier to landing. The model has only the film's own surface and buries free carbon only where a quantity says so, so it can miss the decomposition that ends a real window. It assumes that by-products never return, so that an uphill cycle can run, that a dose of Si or B limits itself, and that just one layer of a compound film can react in a cycle, and mixes freely. It also assumes that H and a co-reactant's own species don't crowd the precursor's, though in DFT's layers they do. Many windows rest on that, so a note gives rev-vdW-DF2's value with shared crowding where it differs. Each cycle has its own list of steps, whose choice can change a carbon-bearing precursor's growth hundreds of times, and decide whether there is any. A full layer can jam, since a step's products need their whole size in it, which can give a false lack of growth. Growth can be very sensitive to those sizes: making one residue 7% smaller cut one cycle's a hundredfold, and giving fragments that differ only in H their own sizes, in place of one, moved some onsets by over 200 K, in several functionals alike. Growth counts as the film's where it's near its composition, the precursor doesn't go on depositing with its residues, and no one foreign solid stays favoured, with over one atom a nm² of its foreign elements on the face, through all the doses (in unlimited growth, the precursor's) of the last cycle, or of most of the last ones where they swing. One usually is after some dose, so a real film may be impure. Growth doesn't count as self-limited where a longer dose of the precursor, or of a co-reactant with Al or Zn, was found to raise the deposit steeply, to several layers. All four functionals put every checked deposition from a halide, a carbonyl or RuO4 too far uphill, by about half of its enthalpy's mean size, so a lack of growth, or etching, may be false even where they agree. This model missed our pass mark against published processes (70% of each outcome right, and temperatures within 50 K, better than guessing their median and 75% in order). So did an earlier version, whose cases guided its changes. It ran at its own doses, on flat faces, and is fitted to no case, but wasn't built blind to any. Growth counted, self-limited or not, at any temperature that the paper tried, unless one foreign solid stayed favoured. The figures are rev-vdW-DF2's. Its new cases are too few for a pass. Of 6 processes that grew the metal, it grew it in 3, but all of those are just old cases with one more dose. In 6 that grew an oxide or a nitride, it grew no metal, but nothing else either. For 7 precursors, its temperatures of decomposition were a mean 219 K from the published ones (42% of the absolute temperature; +162 K with its sign), or 120 K (23%; +40 K) if their carbon can become graphite, against 85 K for guessing their median. Many of the published ones are only upper bounds, and one is disputed. On the old cases, which are no test of the changes, it grew the metal in 19 of the 24 that did (RPBE in 4, and rev-vdW-DF2 in 2 if every adsorbate crowds every other), and wrongly in 3 of the 11 that didn't. It was off by 78 K (16%; +58 K) in 18 lowest reported temperatures of growth, against 47 K for guessing, and by 267 K (50%; +255 K) in 8 of decomposition, or 126 K (24%; +37 K) with graphite, against 86 K. Temperatures outside 50 to 650 °C count as those ends, and without graphite 9 of the 15 precursors didn't decompose below 650 °C. Most of the processes that grew the metal burn the ligands of Ru, Rh or Ir, and none confirms the model's growth from a chloride, or of a silicide or an aluminide. The model also missed our pass mark on published processes for Co, Cu, Ni, Pt, W and four nitrides, with no silicide or aluminide among them. They were listed beforehand, but the model was then changed after runs on closely related cycles, and a few weren't calculated. In rev-vdW-DF2 it grew the metal in 13 of 15 that did (7 if every adsorbate crowds every other, and 4 in RPBE), though two of those were only a Cu precursor's own decomposition. The count stayed at 13 until more of nitrogen's steps were added, which made it 14, but that came after these results had been seen, so the gain is no test. It grew the metal in just 2 of 12 more that had been set aside as poorer tests. It grew a conducting nitride in 2 of 10 that did, and only from 450 °C. Of 28 that gave an oxide, another nitride or nothing, it wrongly grew the conductor in 11 (4 with that crowding), and nothing in 14. With O₂ or O₃ as the only co-reactant, all 12 processes of Co, Cu, Ni and W really gave oxides, but it gave the metal in 7. It was off by a mean 122 K (23% of the absolute temperature; +89 K with its sign) in 11 lowest reported temperatures of growth, most of all on the nitrides, against 79 K for guessing their median. In 11 temperatures of decomposition, many only bounds and none on Cu or Ni, it was off by 264 K (51%; +264 K), or 135 K (26%; +84 K) with graphite, against 66 K. Those figures count as 650 °C the 2 that didn't grow below that, and the 7 that didn't decompose (1 with graphite)."], "members": [{"member": "Ni(CH2CHCH2)2", "note": "The precursor's carbon has no sink in the model's main runs, so any that stays shuts the face, and limits the growth by assumption. A lack of deposition by the precursor alone, or a window's upper end, is therefore no sign that it's stable. In the other limit, if its carbon can also become graphite with no barrier, which may be too easy, the precursor alone first goes on depositing at 150 °C in rev-vdW-DF2. Only bare C atoms and chains become graphite, so any other fragments can jam the face, and delay that by over 100 K. Near or below the simulated amounts of N*, DFT's layers rebuild the face or react, so their saturation is unsure, and a real face may go on reacting.", "rev-vdW-DF2": 0.0, "r²SCAN+rVV10": 0.0, "optB88-vdW": 0.0, "RPBE": 0.0}, {"member": "Ni(CH2CHCH2)Cp", "note": "With shared crowding, 0 K. The precursor's own deposition leaves 0 K of rev-vdW-DF2's window if its carbon can also become graphite with no barrier. At 375 °C rev-vdW-DF2 favours solid C after Ni(CH2CHCH2)Cp, by 1.03 eV an atom; and Ni3N (which is unstable to its elements at 300 °C, and so stands for an impure film) after NH3, by 0.04 eV an atom. The model keeps such atoms on top, for another dose to remove, so a real film may be less pure, or that solid. The precursor's carbon has no sink in the model's main runs, so any that stays shuts the face, and limits the growth by assumption. A lack of deposition by the precursor alone, or a window's upper end, is therefore no sign that it's stable. In the other limit, if its carbon can also become graphite with no barrier, which may be too easy, the precursor alone first goes on depositing at 300 °C in rev-vdW-DF2. Only bare C atoms and chains become graphite, so any other fragments can jam the face, and delay that by over 100 K. Near or below the simulated amounts of N*, DFT's layers rebuild the face or react, so their saturation is unsure, and a real face may go on reacting.", "rev-vdW-DF2": 100.0, "r²SCAN+rVV10": 50.0, "optB88-vdW": 100.0, "RPBE": 0.0}, {"member": "Ni(CO)4", "note": "With no Hubbard U, rev-vdW-DF2 forms NiO from its elements with a static energy of -1.50 eV, 40% less in size than r²SCAN+rVV10's -2.51, so it may miss an oxide. The precursor's carbon has no sink in the model's main runs, so any that stays shuts the face, and limits the growth by assumption. A lack of deposition by the precursor alone, or a window's upper end, is therefore no sign that it's stable. In the other limit, if its carbon can also become graphite with no barrier, which may be too easy, the precursor alone first goes on depositing at 75 °C in rev-vdW-DF2. Only bare C atoms and chains become graphite, so any other fragments can jam the face, and delay that by over 100 K. Near or below the simulated amounts of N*, DFT's layers rebuild the face or react, so their saturation is unsure, and a real face may go on reacting.", "rev-vdW-DF2": 0.0, "r²SCAN+rVV10": 0.0, "optB88-vdW": 0.0, "RPBE": 0.0}, {"member": "Ni(EtCp)2", "note": "With shared crowding, 0 K. The precursor's own deposition leaves 0 K of rev-vdW-DF2's window if its carbon can also become graphite with no barrier. At 375 °C rev-vdW-DF2 favours solid C after Ni(EtCp)2, by 0.97 eV an atom; and Ni3N (which is unstable to its elements at 300 °C, and so stands for an impure film) after NH3, by 0.04 eV an atom. The model keeps such atoms on top, for another dose to remove, so a real film may be less pure, or that solid. The precursor's carbon has no sink in the model's main runs, so any that stays shuts the face, and limits the growth by assumption. A lack of deposition by the precursor alone, or a window's upper end, is therefore no sign that it's stable. In the other limit, if its carbon can also become graphite with no barrier, which may be too easy, the precursor alone first goes on depositing at 350 °C in rev-vdW-DF2. Only bare C atoms and chains become graphite, so any other fragments can jam the face, and delay that by over 100 K. Near or below the simulated amounts of N*, DFT's layers rebuild the face or react, so their saturation is unsure, and a real face may go on reacting.", "r²SCAN+rVV10": 25.0, "optB88-vdW": 50.0, "RPBE": 0.0}, {"member": "Ni(Me-amd)2", "note": "The precursor's own deposition leaves 0 K of rev-vdW-DF2's window if its carbon can also become graphite with no barrier. At 375 °C rev-vdW-DF2 favours solid C after Ni(Me-amd)2, by 0.99 eV an atom; and Ni3N (which is unstable to its elements at 300 °C, and so stands for an impure film) after NH3, by 0.04 eV an atom. The model keeps such atoms on top, for another dose to remove, so a real film may be less pure, or that solid. The precursor's carbon has no sink in the model's main runs, so any that stays shuts the face, and limits the growth by assumption. A lack of deposition by the precursor alone, or a window's upper end, is therefore no sign that it's stable. In the other limit, if its carbon can also become graphite with no barrier, which may be too easy, the precursor alone first goes on depositing at 300 °C in rev-vdW-DF2. Only bare C atoms and chains become graphite, so any other fragments can jam the face, and delay that by over 100 K. Near or below the simulated amounts of N*, DFT's layers rebuild the face or react, so their saturation is unsure, and a real face may go on reacting.", "optB88-vdW": 100.0, "RPBE": 0.0}, {"member": "Ni(acac)2", "note": "With shared crowding, 75 K. The precursor's own deposition leaves 0 K of rev-vdW-DF2's window if its carbon can also become graphite with no barrier. At 350 °C rev-vdW-DF2 favours solid C after Ni(acac)2, by 0.96 eV an atom; and Ni3N (which is unstable to its elements at 300 °C, and so stands for an impure film) after NH3, by 0.05 eV an atom. The model keeps such atoms on top, for another dose to remove, so a real film may be less pure, or that solid. With no Hubbard U, rev-vdW-DF2 forms NiO from its elements with a static energy of -1.50 eV, 40% less in size than r²SCAN+rVV10's -2.51, so it may miss an oxide. The precursor's carbon has no sink in the model's main runs, so any that stays shuts the face, and limits the growth by assumption. A lack of deposition by the precursor alone, or a window's upper end, is therefore no sign that it's stable. In the other limit, if its carbon can also become graphite with no barrier, which may be too easy, the precursor alone first goes on depositing at 225 °C in rev-vdW-DF2. Only bare C atoms and chains become graphite, so any other fragments can jam the face, and delay that by over 100 K. Near or below the simulated amounts of N*, DFT's layers rebuild the face or react, so their saturation is unsure, and a real face may go on reacting.", "rev-vdW-DF2": 125.0, "r²SCAN+rVV10": 100.0, "optB88-vdW": 125.0, "RPBE": 0.0}, {"member": "Ni(dmap)2", "note": "With shared crowding, 0 K. At 325 °C rev-vdW-DF2 favours solid C after Ni(dmap)2, by 0.93 eV an atom; and Ni3N (which is unstable to its elements at 300 °C, and so stands for an impure film) after NH3, by 0.06 eV an atom. The model keeps such atoms on top, for another dose to remove, so a real film may be less pure, or that solid. With no Hubbard U, rev-vdW-DF2 forms NiO from its elements with a static energy of -1.50 eV, 40% less in size than r²SCAN+rVV10's -2.51, so it may miss an oxide. The precursor's carbon has no sink in the model's main runs, so any that stays shuts the face, and limits the growth by assumption. A lack of deposition by the precursor alone, or a window's upper end, is therefore no sign that it's stable. In the other limit, if its carbon can also become graphite with no barrier, which may be too easy, the precursor alone first goes on depositing at 150 °C in rev-vdW-DF2. Only bare C atoms and chains become graphite, so any other fragments can jam the face, and delay that by over 100 K. Growth counts as self-limited at 300 to 325 °C in rev-vdW-DF2, but may not be saturated, since at up to 100 K less the deposit rises steeply with a longer dose. Near or below the simulated amounts of N*, DFT's layers rebuild the face or react, so their saturation is unsure, and a real face may go on reacting.", "rev-vdW-DF2": 50.0, "r²SCAN+rVV10": 175.0, "optB88-vdW": 0.0, "RPBE": 0.0}, {"member": "Ni(iPr-dad)2", "note": "With shared crowding, 0 K. The precursor's own deposition leaves 0 K of rev-vdW-DF2's window if its carbon can also become graphite with no barrier. At 350 °C rev-vdW-DF2 favours solid C after Ni(iPr-dad)2, by 0.97 eV an atom; and Ni3N (which is unstable to its elements at 300 °C, and so stands for an impure film) after NH3, by 0.05 eV an atom. The model keeps such atoms on top, for another dose to remove, so a real film may be less pure, or that solid. The precursor's carbon has no sink in the model's main runs, so any that stays shuts the face, and limits the growth by assumption. A lack of deposition by the precursor alone, or a window's upper end, is therefore no sign that it's stable. In the other limit, if its carbon can also become graphite with no barrier, which may be too easy, the precursor alone first goes on depositing at 200 °C in rev-vdW-DF2. Only bare C atoms and chains become graphite, so any other fragments can jam the face, and delay that by over 100 K. At 225 °C in rev-vdW-DF2 the cycles don't settle, but swing, and their mean is given. Such swings need the model's uniform layer, and may not be real. Near or below the simulated amounts of N*, DFT's layers rebuild the face or react, so their saturation is unsure, and a real face may go on reacting.", "rev-vdW-DF2": 125.0, "r²SCAN+rVV10": 125.0, "optB88-vdW": 125.0, "RPBE": 0.0}, {"member": "Ni(tmeda)Cl2", "note": "With shared crowding, 0 K. At 350 °C rev-vdW-DF2 favours solid Ni3N (which is unstable to its elements at 300 °C, and so stands for an impure film) after NH3, by 0.05 eV an atom. The model keeps such atoms on top, for another dose to remove, so a real film may be less pure, or that solid. The precursor's carbon has no sink in the model's main runs, so any that stays shuts the face, and limits the growth by assumption. A lack of deposition by the precursor alone, or a window's upper end, is therefore no sign that it's stable. In the other limit, if its carbon can also become graphite with no barrier, which may be too easy, the precursor alone first goes on depositing at 500 °C in rev-vdW-DF2. Only bare C atoms and chains become graphite, so any other fragments can jam the face, and delay that by over 100 K. Each functional takes free Ni(tmeda)Cl2 at its own lowest spin, with 0 unpaired electrons in rev-vdW-DF2, but 2 in r²SCAN+rVV10 and 2 in RPBE. On the face they all began from rev-vdW-DF2's spin, so one that favours another may bind it too weakly, by up to several tenths of an eV. Near or below the simulated amounts of N*, DFT's layers rebuild the face or react, so their saturation is unsure, and a real face may go on reacting.", "rev-vdW-DF2": 125.0, "r²SCAN+rVV10": 50.0, "optB88-vdW": 100.0, "RPBE": 0.0}, {"member": "NiCl2", "note": "With shared crowding, 0 K. At 325 °C rev-vdW-DF2 favours solid Ni3N (which is unstable to its elements at 300 °C, and so stands for an impure film) after NH3, by 0.06 eV an atom. The model keeps such atoms on top, for another dose to remove, so a real film may be less pure, or that solid. For this halide the functionals may err downhill. rev-vdW-DF2's enthalpy of NiCl2(g) → Ni(s) + Cl2(g) at 25 °C is 0.29 eV, 63% under CCSD(T)'s 0.78 (which uses the metal's measured sublimation), and optB88-vdW's is near it. So their growth, above all by the precursor alone, may be false or begin too cold. In rev-vdW-DF2 NiCl2's dose is over 10,000 times its vapour pressure at 50 to 275 °C, so it would probably just condense there. The model doesn't let it, so any growth there may be false. Near or below the simulated amounts of N*, DFT's layers rebuild the face or react, so their saturation is unsure, and a real face may go on reacting.", "r²SCAN+rVV10": 125.0, "RPBE": 100.0}, {"member": "NiCp(NO)", "note": "With shared crowding, 0 K. The precursor's own deposition leaves 0 K of rev-vdW-DF2's window if its carbon can also become graphite with no barrier. At 375 °C rev-vdW-DF2 favours solid C after NiCp(NO), by 1.14 eV an atom; and Ni3N (which is unstable to its elements at 300 °C, and so stands for an impure film) after NH3, by 0.04 eV an atom. The model keeps such atoms on top, for another dose to remove, so a real film may be less pure, or that solid. With no Hubbard U, rev-vdW-DF2 forms NiO from its elements with a static energy of -1.50 eV, 40% less in size than r²SCAN+rVV10's -2.51, so it may miss an oxide. The precursor's carbon has no sink in the model's main runs, so any that stays shuts the face, and limits the growth by assumption. A lack of deposition by the precursor alone, or a window's upper end, is therefore no sign that it's stable. In the other limit, if its carbon can also become graphite with no barrier, which may be too easy, the precursor alone first goes on depositing at 300 °C in rev-vdW-DF2. Only bare C atoms and chains become graphite, so any other fragments can jam the face, and delay that by over 100 K. Near or below the simulated amounts of N*, DFT's layers rebuild the face or react, so their saturation is unsure, and a real face may go on reacting.", "rev-vdW-DF2": 100.0, "r²SCAN+rVV10": 50.0, "optB88-vdW": 100.0, "RPBE": 0.0}, {"member": "NiCp2", "note": "With shared crowding, 0 K. The precursor's own deposition leaves 0 K of rev-vdW-DF2's window if its carbon can also become graphite with no barrier. At 375 °C rev-vdW-DF2 favours solid C after NiCp2, by 1.06 eV an atom; and Ni3N (which is unstable to its elements at 300 °C, and so stands for an impure film) after NH3, by 0.04 eV an atom. The model keeps such atoms on top, for another dose to remove, so a real film may be less pure, or that solid. The precursor's carbon has no sink in the model's main runs, so any that stays shuts the face, and limits the growth by assumption. A lack of deposition by the precursor alone, or a window's upper end, is therefore no sign that it's stable. In the other limit, if its carbon can also become graphite with no barrier, which may be too easy, the precursor alone first goes on depositing at 275 °C in rev-vdW-DF2. Only bare C atoms and chains become graphite, so any other fragments can jam the face, and delay that by over 100 K. Near or below the simulated amounts of N*, DFT's layers rebuild the face or react, so their saturation is unsure, and a real face may go on reacting.", "rev-vdW-DF2": 100.0, "r²SCAN+rVV10": 50.0, "optB88-vdW": 100.0, "RPBE": 0.0}]}]}